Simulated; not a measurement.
{"title": "Ordered monolayers of R–C≡CH (R = octadecyl) on Ge(111), with one H on each top Ge atom", "method": "Plane-wave PAW DFT in VASP 6.6.1, at 0 K with no vibrations. rev-vdW-DF2 relaxed the structures, and r²SCAN+rVV10, optB88-vdW and BEEF-vdW are single points on those. The three vdW-DFs use VASP's recommended PAW datasets at 500 eV, and r²SCAN+rVV10 harder ones at 600 eV. The single points have real-space projectors, a dipole correction and on a metal a finer mesh of k-points than the relaxations. Smearing is Gaussian, of 0.15 eV on a metal and otherwise 0.03, and energies are extrapolated to none. At each density, rigid molecules with extended chains were packed from random starts, the learned potential PET-MAD-S with D3 relaxed and varied the best of those, and DFT relaxed the lowest few. The free molecule is the lowest of up to four conformers, with its chain extended.", "known_errors": "This kind of calculation missed our marks against measured monolayers, each of which was compared at its measured density, or else at the one with the lowest energy per molecule. For 33 layers the change of work function was off by 0.5 to 0.6 eV (69 to 87%, by the functional), mostly too negative, which is about as poor as guessing one value. Only 8 of those were measured from a clean face, and there rev-vdW-DF2 was off by 0.4 eV (56%). The tilts of 22 were off by 23° (109%), mostly too large. The thicknesses of 13 were off by 18%, and the densities of 18 by 19%, both mostly too small. The energies are unchecked. A second, harder search of 55 random layers found a packing over 0.1 eV lower for 3 of them, by up to 0.3 eV (16%). It moved their changes of work function, which depend strongly on the packing, by about 0.14 eV (12%) on average, and by up to 1.6 eV. Finer k-points moved 16 layers' energies by at most 0.02 eV (0.3% on average). The layer is a perfect crystal with at most three molecules in its cell, on a flat face. So small a cell can space the heads unevenly, which overstates a layer's crowding. A real layer has disordered chains, domains and pinholes, and may rebuild the face, as thiolates do on Cu, Ag and Au by binding adatoms. The search started from the stated form of the head, with acidic protons free to move, so another form may be lower. No barrier to forming the layer, or to its falling apart, was calculated. The energies leave out the entropy that a gas loses on binding, and any solvent, so they don't by themselves say which density forms. ", "face": {"name": "Ge(111), with one H on each top Ge atom", "made": "The slab was cut from the bulk crystal, with 3 bilayers and an H-capped back. The lowest bilayer and its H are held. It keeps the lattice constants of r²SCAN+rVV10, and was relaxed again in each layer's own cell."}, "molecule": {"formula": "C₂₀H₃₈", "smiles": "C#CCCCCCCCCCCCCCCCCCC", "R": "octadecyl"}, "equation": "Ge–H* + R–C≡CH → Ge–CH=CHR*", "notation": "* marks what is on the face, and a negative energy is downhill from the clean face and the gas. A tilt is from the face's normal, and the thickness runs from the clean face's highest atom to each molecule's highest, both other than H, and is averaged over the cell's molecules. The change of work function is that of the vacuum level over the face, against that under the slab. It leaves out band bending.", "layers": [{"molecules_per_nm²": 4.81, "area_per_molecule_Å²": 20.8, "molecules_in_the_cell": 2, "k_points": "2×4", "energy_of_the_equation_per_molecule_eV": {"rev-vdW-DF2": -3.47, "r²SCAN+rVV10": -3.59, "optB88-vdW": -4.12, "BEEF-vdW": -2.94}, "energy_per_area_in_rev-vdW-DF2_eV_per_nm²": -16.7, "change_of_work_function_eV": {"rev-vdW-DF2": -1.09, "r²SCAN+rVV10": -1.11, "optB88-vdW": -1.09, "BEEF-vdW": -1.09}, "tilt_of_each_tail_degrees": [34, 35], "thickness_Å": 21.9, "gauche_bonds_within_the_cell's_tails": 0, "each_molecule's_bonds_to_the_face_Å": ["C–Ge 1.96", "C–Ge 1.96"], "packings_relaxed_with_the_potential": 80, "DFT's_other_packings_above_it_eV_per_molecule": [0.04, 0.06]}, {"molecules_per_nm²": 3.61, "area_per_molecule_Å²": 27.7, "molecules_in_the_cell": 1, "k_points": "3×4", "energy_of_the_equation_per_molecule_eV": {"rev-vdW-DF2": -3.4, "r²SCAN+rVV10": -3.51, "optB88-vdW": -4.03, "BEEF-vdW": -2.91}, "energy_per_area_in_rev-vdW-DF2_eV_per_nm²": -12.3, "change_of_work_function_eV": {"rev-vdW-DF2": -0.86, "r²SCAN+rVV10": -0.87, "optB88-vdW": -0.87, "BEEF-vdW": -0.87}, "tilt_of_each_tail_degrees": [52], "thickness_Å": 17.1, "gauche_bonds_within_the_cell's_tails": 0, "each_molecule's_bonds_to_the_face_Å": ["C–Ge 1.96"], "packings_relaxed_with_the_potential": 69, "DFT's_other_packings_above_it_eV_per_molecule": [0.02, 0.07]}], "between_the_densities": {"molecules_per_nm²_with_the_lowest_energy_per_molecule": {"rev-vdW-DF2": 4.81, "r²SCAN+rVV10": 4.81, "optB88-vdW": 4.81, "BEEF-vdW": 4.81}, "one_density_is_within_0.05_eV_of_the_lowest_in_every_method": true, "energy_of_each_added_molecule_eV": {"from 3.61 to 4.81 per nm²": {"rev-vdW-DF2": -3.7, "r²SCAN+rVV10": -3.8, "optB88-vdW": -4.4, "BEEF-vdW": -3.0}}, "note": "An added molecule's energy is a small difference between two layers, which magnifies their errors several times."}, "structure_of_one_layer": {"molecules_per_nm²": 3.61, "cell_Å": [[-0.0, 6.928, 0.0], [-4.0, 0.0, 0.0], [0.0, 0.0, 54.0]], "atoms_Å": ["Ge 0.00 0.00 2.54 held", "H 0.00 0.00 1.00 held", "Ge 0.00 2.31 3.36 held", "Ge -3.99 2.30 5.82", "Ge -1.99 1.14 6.67", "Ge -2.03 1.11 9.14", "Ge -4.03 6.88 9.96", "Ge -2.00 3.46 2.54 held", "H -2.00 3.46 1.00 held", "Ge -2.00 5.77 3.36 held", "Ge -2.01 5.77 5.82", "Ge -4.01 4.60 6.65", "Ge -4.03 4.59 9.11", "Ge -2.03 3.43 9.91", "H -2.04 3.50 11.48", "C -3.84 6.92 11.91", "C -4.51 7.77 12.70", "C -4.21 8.07 14.14", "C -3.79 9.54 14.31", "C -3.45 9.92 15.75", "C -3.05 11.39 15.90", "C -2.69 11.77 17.33", "C -2.28 13.24 17.49", "C -1.91 13.62 18.92", "C -1.50 15.08 19.08", "C -1.13 15.46 20.52", "C -0.73 16.93 20.67", "C -0.35 17.31 22.10", "C 0.04 18.78 22.26", "C 0.41 19.16 23.69", "C 0.80 20.63 23.85", "C 1.18 21.00 25.29", "C 1.56 22.47 25.45", "C 1.94 22.85 26.89", "C 2.34 24.31 27.04", "H -3.02 6.32 12.33", "H -5.32 8.39 12.27", "H -5.10 7.88 14.77", "H -3.41 7.39 14.50", "H -4.60 10.19 13.93", "H -2.92 9.74 13.66", "H -4.32 9.70 16.40", "H -2.63 9.27 16.12", "H -2.20 11.61 15.23", "H -3.88 12.03 15.55", "H -3.54 11.56 18.00", "H -1.86 11.12 17.69", "H -3.11 13.89 17.14", "H -1.42 13.45 16.82", "H -1.08 12.96 19.27", "H -2.76 13.40 19.59", "H -2.33 15.73 18.74", "H -0.65 15.30 18.41", "H -1.98 15.24 21.19", "H -0.30 14.81 20.86", "H 0.13 17.15 20.00", "H -1.56 17.57 20.33", "H -1.20 17.08 22.78", "H 0.49 16.67 22.44", "H 0.89 19.01 21.58", "H -0.80 19.42 21.92", "H -0.43 18.92 24.36", "H 1.25 18.52 24.03", "H -0.04 21.27 23.52", "H 1.65 20.86 23.18", "H 0.33 20.76 25.96", "H 2.02 20.36 25.62", "H 0.72 23.11 25.11", "H 2.41 22.70 24.78", "H 1.08 22.63 27.56", "H 2.76 22.20 27.23", "H 2.63 24.56 28.07", "H 1.51 24.98 26.76", "H 3.19 24.56 26.38"]}, "run_times": ["rev-vdW-DF2 relaxation of a molecule in VASP, with the learned potential PET-MAD-S choosing the steps (58 atoms): 592 s on 32 vCPUs (AMD EPYC).", "single points of a molecule in VASP, in rev-vdW-DF2, optB88-vdW, BEEF-vdW (58 atoms): 453 s on 32 vCPUs (Intel Xeon).", "single points of a molecule in VASP, in r²SCAN+rVV10 (58 atoms): 410 s on 32 vCPUs (AMD EPYC).", "search over packings with the learned potential PET-MAD-S and D3 (140 atoms): 708 s on 32 vCPUs (Intel Xeon).", "rev-vdW-DF2 relaxation in VASP, with the learned potential PET-MAD-S choosing the steps, 6 runs (74 to 140 atoms): 615 to 2,927 s each on 32 vCPUs (AMD EPYC).", "rev-vdW-DF2 relaxation in VASP, with the learned potential PET-MAD-S choosing the steps, 4 runs (16 to 24 atoms): 269 to 1,211 s each on 16 vCPUs (AMD EPYC).", "single points in VASP, in rev-vdW-DF2, optB88-vdW, BEEF-vdW, 2 runs (74 to 140 atoms): 609 to 1,112 s each on 32 vCPUs (AMD EPYC).", "single points in VASP, in r²SCAN+rVV10, 4 runs (16 to 140 atoms): 398 to 2,060 s each on 32 vCPUs (AMD EPYC, Intel Xeon).", "single points in VASP, in rev-vdW-DF2, with spin, 2 runs (74 to 140 atoms): 304 to 850 s each on 32 vCPUs (AMD EPYC).", "single points in VASP, in rev-vdW-DF2, optB88-vdW, BEEF-vdW, 2 runs (16 to 24 atoms): 1,242 to 1,631 s each on 16 vCPUs (AMD EPYC).", "search over packings with the learned potential PET-MAD-S and D3 (74 atoms): 261 s on 16 vCPUs (AMD EPYC)."]}